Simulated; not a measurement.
{"material": "Pmmn Ag₃Sn(001) on P-3m1 Sm₂O₂Se(01-11)", "family": "metals on semiconductors and insulators", "design": {"substrate": "Sm2O2Se", "film": "Ag3Sn", "fit": 1}, "method": "One abrupt interface between two stoichiometric slabs in vacuum, at 0 K, with the film strained to the substrate. Indices are on the axes of each space group's standard setting. Each crystal was relaxed beforehand in r²SCAN+rVV10 in VASP. The learned potential PET-MAD ranked its faces and endings, and with D3 chose the arrangement, and but for magnetic metals and some other magnets set the film's thinning and inner displacements and each slab's far face, which DFT holds as they are. r²SCAN+rVV10 in our DFT code (PAW, 480 eV, dipole correction) relaxed up to 6 Å on each side of the interface, and the same atoms of each slab alone, for up to three pairs of endings. The values are those of the pair with the highest work of separation less the cost of its two cuts, which is the potential's less what the bare slabs gain in DFT. Band edges are those of the unstrained bulk crystals in HSE06, plus any spin–orbit shift from r²SCAN in VASP, lined up by the atoms' potentials in each slab's middle, and followed to the interface along any field there.", "check_against_measurements": {"summary": "The barriers were compared with published measurements on 249 pairs, whatever face was measured and with a pair's two barriers related by its measured gap, and were 0.45 eV off for electrons and 0.53 for holes (root mean square), with the largest misses on wide gaps. Their differences between two substrates under one metal beat predicting none, though for electrons only narrowly without the gaps of over 5 eV, but those between two metals on one substrate didn't: they were 0.44 eV off against 0.38, though 70% of those measured at 0.2 eV or more had the right sign. The works were compared with those of 62 pairs, mostly from liquid drops on ceramics or glass and then raised by 28% (the median by which the solid metals' calculated surface energies exceed their liquids' measured surface tensions), and were 0.76 J/m² too high on average, most of all on nitrides, SiC and diamond, and their differences were worse than predicting none (1.04 against 0.54 J/m²). The dipole is unchecked. Where two metals' barriers were calculated to differ by 0.65 eV or more, the measured difference was typically a third of that, so a ranking of metals is the calculation's, and may not hold in real contacts. The 25 electron barriers that were calculated at 0.6 eV or less, with 1.5 eV or more for holes, were 0.5 eV too low on average. About a fifth of the library was added after this comparison: most of its magnets, ordered alloys and semimetals, every crystal of over 24 atoms, and those with Pr, Nd or a noble gas. Eleven electron barriers with those metals, seven of them Cr's, were then 0.77 eV off, or 0.43 without Cr on BN, which was 2.2 eV too low. Three more were stopped unfinished.", "properties": {"electron barrier": {"bar": "missed, with an error in a change of substrate of 0.63 eV, against a bar of 0.40 and 1.31 for predicting no change", "least_change_taken_as_resolved": "0.65 eV"}, "hole barrier": {"bar": "missed, with an error in a change of substrate of 0.80 eV, against a bar of 0.40 and 1.71 for predicting no change", "least_change_taken_as_resolved": "0.8 eV"}}, "failed": {"a barrier's change between two metals on one substrate": "an error of 0.44 eV, against a bar of 0.40 and 0.38 for predicting no change", "work of separation": "an error in a change of 1.04 J/m², against a bar of 0.45 and 0.54 for predicting no change"}}, "known_limit": "Against measurements of liquid metals on crystals with a gap, this method's works of separation did worse than predicting no change. They are those of ideal, clean faces, and can be many times the measured ones, above all on diamond, SiC and nitrides. Where our DFT code holds a lanthanide's 4f shell in the core, it uses pslibrary's PAW files with an added f projector. That projector was set by agreement with VASP, so a repeat in VASP isn't wholly independent.", "warnings": ["The 4f electrons of Sm are held in the core, as for a trivalent atom, by pslibrary's PAW files with an added f projector that was set by agreement with VASP.", "Nothing tests how far the two crystals would react in time, or whether this interface could be grown. Other faces, endings or oxygen contents can give very different values."], "substrate": {"formula": "Sm2O2Se", "space_group": "P-3m1", "lattice_lengths_A": [3.927, 3.927, 6.93], "face": "(01-11)", "cells_in_the_ending": 1, "outer_planes_before_relaxing": "O, Sm₂Se at 0.9 Å, O at 1.8 Å", "on_the_relaxed_bare_face": "each element's outermost atom lies at a depth of 0.0 Å for O, 0.5 Å for Se and 0.6 Å for Sm", "hse06_gap_eV": 2.97, "r2scan_rvv10_gap_without_spin_orbit_coupling_eV": 2.46, "spin_orbit_coupling_included": true, "bare_ionisation_energy_eV": 5.16, "bare_electron_affinity_eV": 2.19}, "film": {"formula": "Ag3Sn", "space_group": "Pmmn", "lattice_lengths_A": [4.764, 6.022, 5.165], "face": "(001)", "cells_in_the_ending": 1, "outer_planes_before_relaxing": "AgSn, Ag₂ at 0.9 Å, Ag₂ at 2.6 Å", "on_the_relaxed_bare_face": "each element's outermost atom lies at a depth of 0.0 Å for Sn and 0.3 Å for Ag", "note": "The lattice lengths are the unstrained crystal's, and the bare levels the strained film's.", "bare_work_function_eV": 4.39}, "fit": "2 cells of Ag₃Sn(001) on 2 of Sm₂O₂Se(01-11), with [1-10] along [2-1-10], in 60.6 Å² and 108 atoms; the film is strained by +4.0% and +1.6% in the plane and −3.4% along its normal", "values": {"electron_barrier_eV": 1.68, "hole_barrier_eV": 1.29, "work_of_separation_J_per_m2": 0.68, "shortest_distance_across_A": 2.31, "interface_dipole_eV": 0.52}, "standard_errors": {}, "definitions": {"electron_barrier_eV": "The substrate's conduction edge less the Fermi level.", "hole_barrier_eV": "The Fermi level less the substrate's valence edge.", "work_of_separation_J_per_m2": "The energy to part the interface into two relaxed slabs, with the film still strained.", "shortest_distance_across_A": "The shortest distance between an atom of the substrate and one of the film.", "interface_dipole_eV": "How far joining raises the film's levels against the substrate's, from where a common vacuum level puts them."}, "search": ["the learned potential PET-MAD, with D3's dispersion, relaxed 32 placings, and has a work of separation of 0.77 J/m² for this one", "Sm₂O₂Se ends, before relaxing and in one cell of its face, in O, Sm₂Se at 0.9 Å, O at 1.8 Å", "Ag₃Sn ends, before relaxing and in one cell of its face, in AgSn, Ag₂ at 0.9 Å, Ag₂ at 2.6 Å", "the potential has no spin, and was given Y in place of Sm"], "other_endings": [], "bonding": "shortest distance across 2.31 Å (Ag–O, the film's atom first); contacts within 1.17 times their covalent radii and 0.7 Å of both atoms' shortest: Ag–O 1.6 per nm² at 2.31 Å, Ag–Se 1.6 per nm² at 2.87 Å, Sn–Sm 4.9 per nm² at 3.33–3.79 Å, Ag–Sm 3.3 per nm² at 3.65–3.95 Å", "structure": {"cell_A": [[-7.854, 0.0, 0.0], [1.963, -7.72, 0.0], [0.0, 0.0, 44.8]], "symbols": "O Sm Se Sm O O Sm Se Sm O O Sm Se Sm O O Sm Se Sm O O Sm Se Sm O O Sm Se Sm O O Sm Se Sm O O Sm Se Sm O O Sm Se Sm O O Sm Se Sm O O Sm Se Sm O O Sm Se Sm O Sn Ag Ag Ag Ag Ag Ag Sn Sn Ag Ag Ag Ag Ag Ag Sn Sn Ag Ag Ag Ag Ag Ag Sn Sn Ag Ag Ag Ag Ag Ag Sn Sn Ag Ag Ag Ag Ag Ag Sn Sn Ag Ag Ag Ag Ag Ag Sn", "substrate_atoms": 60, "positions_from_the_learned_potential_A": [[-5.89, -4.63, 6.69], [-0.0, -5.59, 7.22], [0.0, -0.32, 7.11], [-5.89, -2.61, 7.57], [-0.0, -3.55, 8.27], [0.0, -6.15, 9.39], [-5.89, -7.16, 10.06], [-5.89, -1.75, 10.27], [0.0, -4.1, 10.41], [-5.89, -5.08, 11.09], [-5.89, -7.62, 12.28], [-5.89, -0.93, 13.04], [-0.0, -3.23, 13.17], [-5.89, -5.52, 13.31], [0.0, -6.55, 14.06], [-5.89, -1.39, 15.33], [0.0, -2.42, 16.09], [-5.89, -4.72, 16.23], [-0.0, -7.02, 16.36], [0.0, -0.33, 17.12], [0.0, -2.88, 18.31], [-5.88, -3.86, 18.99], [0.0, -6.19, 19.16], [-0.0, -0.8, 19.3], [-5.89, -1.77, 19.97], [-5.84, -4.39, 21.15], [-0.0, -5.24, 21.86], [-1.95, -7.65, 22.27], [-5.86, -2.31, 22.13], [0.02, -3.16, 22.48], [-1.96, -4.63, 6.69], [-3.93, -5.59, 7.22], [-3.93, -0.32, 7.11], [-1.96, -2.61, 7.57], [-3.93, -3.55, 8.27], [-3.93, -6.15, 9.39], [-1.96, -7.16, 10.06], [-1.96, -1.75, 10.27], [-3.93, -4.1, 10.41], [-1.96, -5.08, 11.09], [-1.96, -7.62, 12.28], [-1.96, -0.93, 13.04], [-3.93, -3.23, 13.17], [-1.96, -5.52, 13.31], [-3.93, -6.55, 14.06], [-1.96, -1.39, 15.33], [-3.93, -2.42, 16.09], [-1.96, -4.72, 16.23], [-3.93, -7.02, 16.36], [-3.93, -0.33, 17.12], [-3.92, -2.88, 18.31], [-1.97, -3.85, 19.0], [-3.93, -6.21, 19.18], [-3.92, -0.79, 19.32], [-1.96, -1.77, 20.0], [-1.99, -4.38, 21.14], [-3.9, -5.3, 21.91], [-5.92, -7.54, 22.3], [-1.96, -2.3, 22.18], [-3.91, -3.24, 22.68], [-2.51, -1.3, 38.11], [-3.0, -7.1, 37.86], [-5.16, -2.3, 37.32], [-7.71, -0.31, 37.32], [-3.7, -0.37, 35.55], [-4.28, -6.1, 35.55], [-3.99, -3.24, 34.82], [-6.44, -1.31, 34.84], [-2.52, -1.31, 33.06], [-3.01, -7.1, 33.07], [-5.21, -2.27, 32.28], [-7.67, -0.34, 32.28], [-3.75, -0.34, 30.61], [-4.23, -6.13, 30.61], [-3.99, -3.24, 29.81], [-6.44, -1.31, 29.83], [-2.55, -1.28, 28.06], [-2.99, -7.15, 28.02], [-5.18, -2.31, 27.37], [-7.72, -0.27, 27.37], [-3.72, -0.34, 25.37], [-4.18, -6.12, 25.6], [-3.99, -3.26, 25.01], [-6.51, -1.26, 25.1], [-5.46, -5.16, 38.11], [-0.06, -3.24, 37.86], [-0.26, -6.16, 37.32], [-2.8, -4.17, 37.32], [-6.64, -4.23, 35.55], [-1.33, -2.24, 35.55], [0.92, -7.1, 34.82], [-1.53, -5.17, 34.84], [-5.46, -5.17, 33.06], [-0.06, -3.24, 33.07], [-0.3, -6.13, 32.28], [-2.76, -4.2, 32.28], [-6.69, -4.2, 30.61], [-1.28, -2.28, 30.61], [0.92, -7.1, 29.81], [-1.53, -5.17, 29.83], [-5.46, -5.16, 28.07], [-0.04, -3.23, 28.06], [-0.33, -6.16, 27.24], [-2.71, -4.22, 27.36], [-6.69, -4.22, 25.56], [-1.32, -2.23, 25.65], [0.96, -7.04, 24.81], [-1.55, -5.11, 24.86]], "relaxed_positions_A": [[-5.89, -4.63, 6.69], [-0.0, -5.59, 7.22], [0.0, -0.32, 7.11], [-5.89, -2.61, 7.57], [-0.0, -3.55, 8.27], [0.0, -6.15, 9.39], [-5.89, -7.16, 10.06], [-5.89, -1.75, 10.27], [0.0, -4.1, 10.41], [-5.89, -5.08, 11.09], [-5.89, -7.62, 12.28], [-5.89, -0.93, 13.04], [0.0, -3.23, 13.17], [-5.89, -5.52, 13.31], [0.0, -6.55, 14.06], [-5.89, -1.39, 15.33], [0.0, -2.42, 16.09], [-5.89, -4.72, 16.23], [0.0, -7.02, 16.36], [0.0, -0.33, 17.12], [-0.0, -2.88, 18.37], [-5.88, -3.92, 19.11], [0.0, -6.21, 19.26], [-0.01, -0.8, 19.42], [-5.9, -1.81, 20.13], [-5.82, -4.44, 21.33], [-0.01, -5.37, 22.09], [-1.95, -7.72, 22.43], [-5.86, -2.34, 22.37], [0.03, -3.27, 22.81], [-1.96, -4.63, 6.69], [-3.93, -5.59, 7.22], [-3.93, -0.32, 7.11], [-1.96, -2.61, 7.57], [-3.93, -3.55, 8.27], [-3.93, -6.15, 9.39], [-1.96, -7.16, 10.06], [-1.96, -1.75, 10.27], [-3.93, -4.1, 10.41], [-1.96, -5.08, 11.09], [-1.96, -7.62, 12.28], [-1.96, -0.93, 13.04], [-3.93, -3.23, 13.17], [-1.96, -5.52, 13.31], [-3.93, -6.55, 14.06], [-1.96, -1.39, 15.33], [-3.93, -2.42, 16.09], [-1.96, -4.72, 16.23], [-3.93, -7.02, 16.36], [-3.93, -0.33, 17.12], [-3.92, -2.88, 18.38], [-1.97, -3.91, 19.11], [-3.93, -6.23, 19.28], [-3.92, -0.79, 19.43], [-1.95, -1.82, 20.17], [-2.01, -4.42, 21.33], [-3.9, -5.42, 22.16], [-5.93, -7.63, 22.57], [-1.96, -2.34, 22.44], [-3.93, -3.34, 23.06], [-2.55, -1.32, 38.54], [-3.04, -7.12, 38.3], [-5.2, -2.32, 37.76], [-7.75, -0.33, 37.76], [-3.74, -0.39, 35.99], [-4.31, -6.12, 35.99], [-4.03, -3.26, 35.26], [-6.48, -1.33, 35.28], [-2.55, -1.33, 33.49], [-3.04, -7.12, 33.51], [-5.25, -2.29, 32.72], [-7.71, -0.36, 32.72], [-3.78, -0.36, 31.04], [-4.27, -6.15, 31.05], [-4.03, -3.26, 30.25], [-6.48, -1.33, 30.27], [-2.57, -1.32, 28.46], [-3.03, -7.15, 28.51], [-5.22, -2.32, 27.74], [-7.77, -0.3, 27.75], [-3.78, -0.38, 25.91], [-4.2, -6.17, 26.02], [-4.04, -3.28, 25.36], [-6.55, -1.29, 25.45], [-5.5, -5.18, 38.54], [-0.09, -3.26, 38.3], [-0.29, -6.18, 37.76], [-2.84, -4.19, 37.76], [-6.68, -4.25, 35.99], [-1.37, -2.26, 35.99], [0.88, -7.12, 35.26], [-1.57, -5.19, 35.28], [-5.5, -5.19, 33.49], [-0.1, -3.26, 33.51], [-0.34, -6.15, 32.72], [-2.8, -4.22, 32.72], [-6.73, -4.22, 31.04], [-1.32, -2.29, 31.05], [0.88, -7.12, 30.25], [-1.57, -5.19, 30.27], [-5.51, -5.18, 28.43], [-0.08, -3.26, 28.51], [-0.39, -6.16, 27.61], [-2.74, -4.27, 27.69], [-6.77, -4.23, 25.98], [-1.34, -2.31, 26.04], [0.9, -7.09, 25.19], [-1.58, -5.2, 25.15]], "largest_force_eV_per_A": 0.016}, "run_times": ["structure search with the learned potential PET-MAD and D3 (108 atoms): 214 s on 16 vCPUs (AMD EPYC).", "r²SCAN+rVV10 potentials and edges of a bulk crystal in our DFT code (5 atoms): 9 s on 16 vCPUs (Intel Xeon).", "HSE06 band edges of a bulk crystal in our DFT code (5 atoms): 87 s on 16 vCPUs (Intel Xeon).", "r²SCAN+rVV10 relaxation of a slab in our DFT code, 3 runs (48 to 108 atoms): 63 to 888 s each on 16 vCPUs (Intel Xeon).", "r²SCAN+rVV10 single point of a slab in our DFT code, 3 runs (48 to 108 atoms): 85 to 547 s each on 16 vCPUs (Intel Xeon)."]}